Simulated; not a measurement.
{"formula": "ZrZn4", "space_group": "Fm-3m", "property": "plasma frequency and Fermi velocity", "method": {"name": "r²SCAN", "program": "The DFT code and BoltzTraP2 26.3.1", "known_error": "In our tests on 28 metals, its plasma frequencies missed the measured ones by 13% in the median and were mostly too high, most of all in the magnets Fe and FeSn, at 1.7 and 2.6 times the measured."}, "notes": ["BoltzTraP2 interpolated the bands from 752 irreducible k-points. The sums over the Fermi surface are at 300 K, without spin–orbit coupling. The plasma frequency is Drude's, unscreened. All electrons are taken to have one mean free path λ, which isn't calculated. Correlations that make electrons heavier are left out."], "caution": "The crystal's structure or ground state is in some doubt; see the notes after the results.", "structure": {"cell": {"a": 12.309}, "sites": [["Zr", "24e", 0.2206, 0, 0], ["Zn", "4a", 0, 0, 0], ["Zn", "4b", 0.5, 0.5, 0.5], ["Zn", "24d", 0, 0.25, 0.25], ["Zn", "32f", 0.158, 0.158, 0.158], ["Zn", "32f", 0.3721, 0.3721, 0.3721]], "relaxed_in": "r²SCAN", "starting_structure": "a guess, made by putting other elements into another crystal's structure, and relaxing or resizing it with learned potentials"}, "values": {"plasma_frequency_eV": 2.3, "rms_fermi_velocity_1e5_m_per_s": 3.64, "resistivity_times_mean_free_path_1e-16_ohm_m2": 38.6}, "ground_state": {"method": "r²SCAN", "program": "dft", "energy_above_hull_meV_per_atom": 0, "magnetic_order": "none"}, "notes_on_the_results": {"notes": ["On their own k-mesh, these sums have 0.24 states per eV and atom at the Fermi level.", "The remaining notes are on the crystal's structure and ground state.", "Learned potentials relaxed some other structures of this formula and put them higher, and DFT didn't calculate them, so one may still be lower."]}, "run_times": {"this_property": ["r²SCAN single point with band energies, 11 runs (30 atoms, 5×5×5 k-mesh): from 14 s (bands at 29 k-points) to 3.0 min (bands at 752 k-points) on 16 vCPUs, summing to 13 min.", "BoltzTraP2, band interpolation and Boltzmann transport, 6 runs (30 atoms): from 3 s (8 bands, 16 irreducible k-points) to 14 s (9 bands, 752 irreducible k-points) on 4 vCPUs (Intel Xeon), summing to 32 s.", "Together these used 3.5 vCPU-hours."]}}